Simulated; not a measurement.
{"property": "energy of a planar fault", "host": "GaN", "host_structure": "wurtzite", "fault": "inversion domain boundary of the type IDB* on (1 0 -1 0)", "condition": "10×10²⁰ free holes per cm³", "series": ["The inversion domain boundary of the type IDB* on (1 0 -1 0) in wurtzite GaN, by free carriers"], "definition": "The energy is the excess over the perfect crystal, for each unit of the fault's area. The two elements change places across the boundary, and one side is shifted by c/2, so that as built no like atoms bond. The carriers have a uniform background of opposite charge in place of dopants, in the neutral crystal's lattice. The smearing weakens their binding, and a deep level can draw only on the carriers of this short cell.", "method": "r²SCAN, with plane waves and PAW, in a periodic cell of 88 atoms with no vacuum, and two boundaries in its 61 Å. Its structure was searched for in the unstrained neutral crystal. The learned potential PET-MAD relaxed 4 shaken starts, and 4 in cells doubled in the plane. r²SCAN relaxed the ideal structure, the potential's lowest and a shake of the best, with the atoms and the cell's third vector free. No atom was added or removed. The best was then shaken and relaxed again with the free carriers, so a quite different form that this favours would be missed. The plane waves faded out smoothly about a cutoff of 510 eV, with Gaussian smearing of 0.1 eV, and energies are taken to zero width. It was relaxed on 16×10×1 k-points, and its energy is on 32×20×2. The DFT code's search for lower electronic states ran on each final structure, and included magnetic ones. HSE06 repeated it as single points on r²SCAN's structures, at 480 eV. HSE06 took the coarser mesh, and its energies add r²SCAN's change from that to the finer one. There is no spin–orbit coupling, and no vibration or temperature. Neighbours are listed out to 2.37 Å, or to 1.22 times the nearest one's distance if that is more.", "known_errors": "Boundaries of this sort haven't been checked against measurements. Cells half as long again moved 14 faults' energies by 1.2 mJ/m² (0.5%) on average, and at most by 9 (2.5%). A search with about three times the starts changed none of 19 boundaries drawn at random. The effect of strain or of carriers hasn't been checked against measurements.", "doubts": ["Some of these results are doubtful; see the notes after them."], "fault_energy_mJ_per_m2": {"r2SCAN": 323, "HSE06": 309, "PBEsol": null, "LDA": null}, "agreement": "The methods agree on the sign. They span 14, or 4% of their mean size.", "at_the_fault_r2SCAN": {"energy_for_each_cell_of_the_plane_meV": 333.2, "area_of_that_cell_ang2": 16.51, "on_the_coarser_mesh_mJ_per_m2": 324, "expansion_along_the_normal_ang": 0.047, "nearest_inequivalent_atoms": [{"element": "Ga", "height_ang": -4.62, "neighbours_ang": "3 N at 1.946, 1 N at 1.954", "bader_charge_e": 1.67}, {"element": "N", "height_ang": -4.62, "neighbours_ang": "3 Ga at 1.945, 1 Ga at 1.954", "bader_charge_e": -1.65}, {"element": "Ga", "height_ang": -3.71, "neighbours_ang": "2 N at 1.944, 2 N at 1.952", "bader_charge_e": 1.67}, {"element": "N", "height_ang": -3.7, "neighbours_ang": "2 Ga at 1.945, 2 Ga at 1.952", "bader_charge_e": -1.65}, {"element": "N", "height_ang": -1.86, "neighbours_ang": "2 Ga at 1.928, 1 Ga at 1.945, 1 Ga at 1.954", "bader_charge_e": -1.65}, {"element": "Ga", "height_ang": -1.85, "neighbours_ang": "2 N at 1.925, 1 N at 1.945, 1 N at 1.954", "bader_charge_e": 1.69}, {"element": "Ga", "height_ang": -0.98, "neighbours_ang": "2 N at 1.928, 1 N at 1.948, 1 N at 1.983", "bader_charge_e": 1.67}, {"element": "N", "height_ang": -0.97, "neighbours_ang": "2 Ga at 1.925, 1 Ga at 1.948, 1 Ga at 1.983", "bader_charge_e": -1.66}]}, "perfect_crystal_r2SCAN": {"space_group": "P6_3mc (186)", "unstrained_cell_to_which_the_indices_refer": {"a_ang": 3.184, "b_ang": 3.184, "c_ang": 5.184, "alpha": 90.0, "beta": 90.0, "gamma": 120.0}, "bulk_modulus_at_fixed_shape_and_sites_GPa": 197, "unstrained_gap_eV": 2.37, "atoms": [{"element": "Ga", "neighbours_ang": "3 N at 1.946, 1 N at 1.953", "bader_charge_e": 1.67}, {"element": "N", "neighbours_ang": "3 Ga at 1.946, 1 Ga at 1.953", "bader_charge_e": -1.65}]}, "structure_r2SCAN": {"space_group": "Pnnm (58)", "cell_ang": [[3.184, 0.0, 0.0], [0.0, 5.184, 0.0], [0.0, 0.0, 60.752]], "atoms_ang": ["Ga 0.000 -0.033 0.872", "N 0.000 3.198 0.873", "Ga 1.592 2.559 1.792", "N 1.592 0.606 1.791", "Ga 1.592 -0.033 3.630", "N 1.592 3.198 3.630", "Ga 0.000 2.559 4.549", "N 0.000 0.606 4.549", "Ga 0.000 -0.033 6.387", "N 0.000 3.198 6.387", "Ga 1.592 2.559 7.305", "N 1.592 0.606 7.306", "Ga 1.592 -0.032 9.146", "N 1.592 3.198 9.144", "Ga 0.000 2.555 10.055", "N 0.000 0.605 10.065", "Ga 0.000 -0.035 11.911", "N 0.000 3.204 11.899", "Ga 1.592 2.574 12.785", "N 1.592 0.592 12.793", "N 1.592 2.634 14.732", "Ga 1.592 0.651 14.740", "N 0.000 0.022 15.627", "Ga 0.000 3.261 15.615", "N 0.000 2.621 17.461", "Ga 0.000 0.671 17.470", "N 1.592 0.028 18.381", "Ga 1.592 3.258 18.379", "N 1.592 2.620 20.219", "Ga 1.592 0.667 20.221", "N 0.000 0.027 21.139", "Ga 0.000 3.259 21.138", "N 0.000 2.620 22.977", "Ga 0.000 0.667 22.977", "N 1.592 0.028 23.896", "Ga 1.592 3.259 23.896", "N 1.592 2.620 25.734", "Ga 1.592 0.667 25.734", "N 0.000 0.028 26.653", "Ga 0.000 3.259 26.653", "N 0.000 2.620 28.491", "Ga 0.000 0.667 28.491", "N 1.592 0.028 29.410", "Ga 1.592 3.259 29.410", "N 1.592 2.620 31.248", "Ga 1.592 0.667 31.248", "N 0.000 0.028 32.167", "Ga 0.000 3.259 32.167", "N 0.000 2.620 34.006", "Ga 0.000 0.667 34.006", "N 1.592 0.028 34.925", "Ga 1.592 3.259 34.924", "N 1.592 2.620 36.763", "Ga 1.592 0.667 36.763", "N 0.000 0.028 37.682", "Ga 0.000 3.260 37.681", "N 0.000 2.620 39.520", "Ga 0.000 0.666 39.522", "N 1.592 0.029 40.440", "Ga 1.592 3.263 40.431", "N 1.592 2.614 42.275", "Ga 1.592 0.669 42.287", "N 0.000 0.042 43.169", "Ga 0.000 3.244 43.161", "Ga 0.000 -0.018 45.116", "N 0.000 3.184 45.108", "Ga 1.592 2.557 45.991", "N 1.592 0.612 46.003", "Ga 1.592 -0.037 47.846", "N 1.592 3.197 47.837", "Ga 0.000 2.560 48.755", "N 0.000 0.606 48.757", "Ga 0.000 -0.034 50.597", "N 0.000 3.198 50.595", "Ga 1.592 2.559 51.514", "N 1.592 0.606 51.515", "Ga 1.592 -0.033 53.353", "N 1.592 3.198 53.353", "Ga 0.000 2.559 54.272", "N 0.000 0.606 54.272", "Ga 0.000 -0.033 56.110", "N 0.000 3.198 56.110", "Ga 1.592 2.559 57.029", "N 1.592 0.606 57.029", "Ga 1.592 -0.033 58.867", "N 1.592 3.198 58.867", "Ga 0.000 2.559 59.786", "N 0.000 0.606 59.786"]}, "notes_on_the_results": {"doubts": ["In HSE06 the DFT code warned of excitonic_instability. That is a numerical caution on a cell with little or no gap, and not a finding.", "PBEsol gave no result, as its run crashed, or ran out of time or memory.", "LDA gave no result, as its run crashed, or ran out of time or memory."]}, "run_times": ["r²SCAN relaxation of the perfect crystal, in the DFT code (4 atoms): 12 s on 8 vCPUs (AMD EPYC).", "a search of a boundary's structures on the learned potential PET-MAD (88 atoms): 112 s on 16 vCPUs (AMD EPYC).", "r²SCAN relaxation of a fault, with single points of it and of the perfect crystal, in the DFT code, in which at least one calculation stopped for want of memory (88 atoms): 1,019 s on 16 vCPUs (AMD EPYC).", "r²SCAN relaxation of a fault under its strain or carriers, with single points of it and of the perfect crystal, in the DFT code, in which at least one calculation stopped for want of memory (88 atoms): 2,083 s on 32 vCPUs (AMD EPYC).", "HSE06 single points on r²SCAN's structures, in the DFT code (88 atoms): 7,145 s on 32 vCPUs (Intel Xeon).", "PBEsol search for the perfect crystal's volume, in the DFT code (4 atoms): 4 s on 8 vCPUs (AMD EPYC).", "PBEsol single points on r²SCAN's structures, in the DFT code (88 atoms): 579 s on 32 vCPUs (Intel Xeon).", "LDA search for the perfect crystal's volume, in the DFT code (4 atoms): 4 s on 8 vCPUs (AMD EPYC).", "LDA single points on r²SCAN's structures, in the DFT code (88 atoms): 569 s on 32 vCPUs (Intel Xeon)."]}